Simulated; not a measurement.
{"reaction": "SiH(N(CH3)2)3 + F → SiH(N(CH2)(CH3))(N(CH3)2)2 + HF", "what": "Abstraction in the gas: F takes H from C.", "about": "One reaction of two uncharged molecules in the gas. The first is a precursor for atomic layer or chemical vapour deposition, a fragment of one or the product of its earlier exchanges, and the other a co-reactant, etchant, by-product or radical that it may meet. Such reactions run where doses overlap, and are only analogues of those on a surface. The reaction was listed by rule, so the same pair may react faster in another way, and its molecules may never have been made. Each is taken as a monomer, though some, such as BH3 and many of Al's, dimerise. Formulas show which atoms are joined, and no multiple bonds.", "method": {"program": "PySCF 2.15.1, in Gaussian basis sets with density fitting. Elements beyond Kr have scalar-relativistic core potentials, and lighter ones no relativity.", "search": "The learned potential OrbMol-v2 searched each molecule's shapes, conformers and spins. It sought the path from random guesses with the bonds half made, and by drawing the free molecules together, and followed each saddle down on both sides. Isomers of one complex are taken to interconvert freely.", "structures": "The lowest few forms of each molecule and the lowest path's saddles were relaxed in ωB97X-D3(BJ), in def2-TZVP with def2-SVP on C and H. So were that path's intermediates, and the reactants' complex and the deepest one where the potential binds them by over 34 kJ/mol, in one whole spin. That functional also gave the harmonic vibrations (by finite differences), the dipoles, the Mayer bond orders and the Hirshfeld charges, whose free atoms are spherical, spin-restricted Hartree–Fock ones.", "energies": "Single points on those structures in def2-TZVPD, with no counterpoise correction. ωB97M-V is the main method, and each molecule has the spin that is lowest in it. Open shells are unrestricted, and so is a singlet saddle, pair's complex or molecule with a partly filled d shell, where ωB97X-D3(BJ) finds that lower. Those states were tested for stability only in that functional, from which the others start. The d⁰ molecules of Cr, Ru and Os were tested too, unless a doubt says otherwise, but are taken as open shells only where all four functionals prefer that by 8 kJ/mol or more, since exact exchange favours it. Other singlet molecules are restricted and untested. r²SCAN has no exact exchange, and usually puts barriers too low. Spin–orbit coupling is left out, but for the levels of free O, OH and halogen atoms, which are from separate first-order PBE0 runs in our DFT code.", "thermal_terms": "Ideal gases at 1 bar, of rigid rotors with unscaled harmonic vibrations, each in one conformer. The entropy of modes under about 100 cm⁻¹ is damped by Grimme's formula. All the methods share these terms.", "rates": "Transition-state theory from the free reactants over each saddle, with Eckart's tunnelling. That is in series with their meeting, as hard spheres 5 Å across, and with the products' parting, by detailed balance with such a meeting (or for a single product, with its falling apart at kT/h). They're forward rates, in the limit of high pressure, with any complex in a steady state. An error of 10 kJ/mol changes one eightfold at 300 °C. The shared entropies' error can be tenfold too, and isn't in the spread."}, "known_errors": ["Against measurements on small molecules, ωB97M-V missed three of our five marks. Its reaction enthalpies are off by 7 kJ/mol on average (8%) in 27 cases with no transition metal, which passed, and by 20 (24%) in 14 with one, which missed. Its 16 rates of abstraction are off threefold on average, which passed. Its 12 other rates are off twentyfold, and their changes between like cases by 106%, which missed. The worst are its only two of transition metals: Ti(NMe2)4 with NH3 is ten million times too slow, for no known reason, and Fe(CO)4 with H2, which changes spin, 20,000 times too fast. Its 20 activation energies are off by 7 kJ/mol (42%), which missed. In that order CCSD(T), which lacks that Ti case, is off by 6%, 16%, elevenfold, eightfold and 21%. Four more cases have no calculated rate. Nearly all the rates are of silanes and germanes, and none is of Mo, W, Ru, Rh or Ir, nor of an exchange between centres, a silylation, an addition to an oxo or a transfer of O.", "In 47 random cases with a rate, most of them small, a separate search from other random starts gave one over ten times higher in 1 (2%), by 300,000 times, and over ten times lower in 2.", "DFT refines only the potential's lowest saddle for a stage, unless that fails. "], "molecules": {"SiH(N(CH3)2)3": {"spin": "singlet", "reacting_bonds": ["C–H 1.10 Å, order 0.95"], "charges_e": ["C -0.06"], "dipole_D": 1.03, "symmetry_number": 3}, "F": {"spin": "doublet", "dipole_D": 0.0, "symmetry_number": 1}, "SiH(N(CH2)(CH3))(N(CH3)2)2": {"spin": "doublet", "dipole_D": 0.51, "symmetry_number": 1}, "HF": {"spin": "singlet", "reacting_bonds": ["F–H 0.93 Å, order 0.97"], "charges_e": ["F -0.22"], "dipole_D": 1.9, "symmetry_number": 1}}, "reaction_enthalpy_at_298_K_kJ_mol": {"ωB97M-V": -182.1, "PW6B95-D3(BJ)": -185.0, "PBE0-D3(BJ)": -182.8, "r²SCAN-D4": -193.3, "range": "11.2 kJ/mol, 6% of their mean size", "signs": "agree"}, "of_which_zero_point_kJ_mol": -11.1, "reaction_entropy_at_298_K_J_mol_K": 28.0, "ωB97M-V_reaction_free_energy_at_1_bar_kJ_mol": {"100 °C": -192.6, "200 °C": -195.8, "300 °C": -199.1, "400 °C": -202.4}, "paths": [{"whole_spin": "doublet", "tries": 252, "path": "The lowest that one search found. A lower one may exist.", "another_search": "Those tries were in two searches, of which the other gave a path that DFT didn't confirm whole.", "stages": [{"no_barrier": "On the potential the free reactants can fall together into the products' complex with no barrier. ωB97X-D3(BJ) single points at 19 places on that approach, from +4 to -200 kJ/mol over those molecules in their lowest spins, show none over 4 kJ/mol, though one between two of them wouldn't show, and that functional and basis tend to bind more than ωB97M-V does."}], "lowest_complexes_found": [{"what": "the products' complex", "enthalpy_over_the_free_reactants_at_298_K_kJ_mol": {"ωB97M-V": -216.6, "PW6B95-D3(BJ)": -223.1, "PBE0-D3(BJ)": -222.0, "r²SCAN-D4": -234.9, "range": "18.3 kJ/mol, 8% of their mean size", "signs": "agree"}, "entropy_at_298_K_J_mol_K": -106.7, "parting": ["C–H 1.80 Å, order 0.22"], "forming": ["F–H 0.97 Å, order 0.84"], "charge_on_the_first_reactants_atoms_e": 0.26, "spin_on_them": 0.94}]}], "rates": {"no_saddle": "The methods enter only by the reaction's free energy, so their agreement says nothing of the rate's error.", "°C": [100, 200, 300, 400], "log10_rate_constant_cm3_per_molecule_and_s": {"hard spheres": [-9.3, -9.2, -9.2, -9.1]}, "ωB97M-V_log10_chance_per_collision": [0.0, 0.0, 0.0, 0.0], "ωB97M-V_limited_at_300_°C_by": "the reactants' meeting, so this is only a ceiling, and the need to line up can make the real rate far lower"}, "run_times": ["search over shapes, conformers and spins, with the learned potential OrbMol-v2, 2 runs (28 to 29 atoms): 83 to 112 s each on 16 vCPUs (AMD EPYC).", "ωB97X-D3(BJ) relaxations and vibrations, and single points in four functionals, in PySCF, 2 runs (28 to 29 atoms): 1,733 to 2,959 s each on 16 vCPUs (AMD EPYC).", "ωB97X-D3(BJ) relaxations and vibrations, and single points in four functionals, in PySCF, 2 runs (1 to 2 atoms): 7 to 10 s each on 4 vCPUs (AMD EPYC, Intel Xeon).", "search over shapes, conformers and spins, with the learned potential OrbMol-v2 (2 atoms): 12 s on 4 vCPUs (AMD EPYC).", "search for a reaction's path, with the learned potential OrbMol-v2, 2 runs (30 atoms): 2,010 to 2,078 s each on 16 vCPUs (AMD EPYC).", "ωB97X-D3(BJ) saddle search and vibrations, and single points in four functionals, in PySCF (30 atoms): 23,617 s on 16 vCPUs (AMD EPYC).", "ωB97X-D3(BJ) relaxation of a complex, its vibrations, and single points in four functionals, in PySCF, 2 runs (30 atoms): 4,965 to 5,951 s each on 16 vCPUs (AMD EPYC).", "ωB97X-D3(BJ) single points along a path, in PySCF (30 atoms): 1,864 s on 16 vCPUs (Intel Xeon)."]}